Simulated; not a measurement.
{"formula": "FrLaMnSe3", "space_group": "Cmcm", "property": "orbital make-up of the electronic states", "method": {"name": "r²SCAN+rVV10, with Löwdin's projections of the states", "program": "our DFT code", "known_error": "In our tests on 61 crystals, our DFT code and VASP agreed within 0.05 eV on a centre and 1 point on a share nine times in ten, but another choice of orbitals often changes a share by 10 to 60% of itself, and typically moves a centre by 0.1 eV, or by 0.3 for an early metal's d and 0.7 for a metal's p."}, "notes": ["Our DFT code projects the states on free atoms' orbitals, made orthogonal by Löwdin's method, and our own script averages over energy, so counts and shares are approximate.", "A shell's centre is the mean energy of the middle 80% of its filled states, over all its element's atoms, and its marks are the means around their 10% and 90% points. Its count includes its share of the bonds, so a formally empty shell has one too.", "Energies are from the valence-band top, and states are counted down to −12 eV, or −17 for La 5d and Se 4p. A shell may have gaps between its marks, so its centre is a mean and needn't be a level. Weight in a distant band can pull a mark far out, and the centre too.", "The shares of the highest filled and the lowest empty state are means over any states that are degenerate with them. Those within 0.3 eV can differ, since a flatter band nearby can outweigh that state.", "The rest of the states lies in shells that aren't named, such as most elements' outer s, or in no orbital, as between the atoms. Most metals' empty p shells aren't projected on, so their neighbours' counts and shares take in part of that weight.", "The d shell of La is wide enough to take in part of the neighbours' states, so its weight in the filled states can be too high.", "The f shell of La is empty in the free atom, so its count is mixed in from other states, and its weight in the filled states depends much on the projection.", "r²SCAN puts the empty f levels of La too low, so their share of the lowest empty states can be too high.", "These states are calculated without spin–orbit coupling, which would split Se 4p.", "The remaining notes are on the crystal's structure and ground state.", "Nearly all the compounds of Fr from which the hull is built are copies of like elements' compounds, so a missing competing phase is likelier than usual.", "Without a U, the gap in r²SCAN+rVV10 of a compound with moments on an open d shell can be several times too narrow.", "r²SCAN+rVV10 can choose the wrong magnetic order, or give one to a crystal that really has none."], "structure": {"cell": {"a": 4.37, "b": 15.916, "c": 11.599}, "sites": [["Fr", "4c", 0, 0.2615, 0.25], ["La", "4a", 0, 0, 0], ["Mn", "4c", 0, 0.5406, 0.25], ["Se", "4c", 0, 0.9507, 0.25], ["Se", "8f", 0, 0.379, 0.5654]], "relaxed_in": "r²SCAN+rVV10", "starting_structure": "a guess, made by putting other elements into another crystal's structure, with its cell estimated from like compounds, by learned potentials and a fit to DFT's volumes"}, "values": {"filled_shells": {"La 5d": {"electrons_per_atom": 1.8, "centre_eV": null, "lower_mark_eV": null, "upper_mark_eV": -0.9}, "La 4f": {"electrons_per_atom": 0.2, "centre_eV": -0.99, "lower_mark_eV": -3.4, "upper_mark_eV": -0.3}, "Mn 3d": {"electrons_per_atom": 5.4, "centre_eV": -2.52, "lower_mark_eV": -3.3, "upper_mark_eV": -0.6}, "Se 4p": {"electrons_per_atom": 4.9, "centre_eV": -1.72, "lower_mark_eV": -3.3, "upper_mark_eV": -0.5}}, "shares_within_0.3_eV_of_the_valence_band_top_percent": {"Se 4p": 69, "Mn 3d": 23, "La 4f": 2, "La 5d": 2, "the rest": 4}, "shares_within_0.3_eV_of_the_conduction_band_bottom_percent": {"Mn 3d": 44, "La 5d": 35, "La 4f": 6, "Se 4p": 6, "the rest": 8}, "shares_of_the_highest_filled_state_percent": {"Se 4p": 73, "Mn 3d": 19, "La 4f": 3, "La 5d": 1, "the rest": 4}, "shares_of_the_lowest_empty_state_percent": {"Mn 3d": 44, "La 5d": 41, "La 4f": 6, "Se 4p": 3, "the rest": 6}}, "ground_state": {"method": "r²SCAN+rVV10", "program": "our DFT code", "energy_above_hull_meV_per_atom": 18, "magnetic_order": "antiferromagnetic"}, "notes_on_the_results": {"notes": ["Part of La 5d lies far down, among the s bands, which pull its lower mark down to −10.9 eV, and can pull its centre too, which comes out at −2.85 eV, so neither is given as a value."]}, "run_times": {"this_property": ["Our DFT code, r²SCAN+rVV10 single point with density of states (24 atoms, 36 k-points, 245-point k-mesh for the density of states, spin-polarised): 4.5 min on 16 vCPUs (Intel Xeon)."]}}